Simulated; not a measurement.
{"series": "Selective deposition: each precursor on a layer of aniline on amorphous TiO₂ with 4.1 OH per nm²", "what_changes": "the precursor", "about": "These values are gathered from the members' own records, and the series may have further members that aren't given here. A pair of members is compared in the methods that have both. The methods disagree on it if two put it in opposite orders, each by more than any stated margin, and it's otherwise too close to tell if one is within that margin. Signs are counted likewise. A percentage is null where the mean size is within the margin. Agreement between methods doesn't show that they're right.", "quantities": [{"quantity": "the whole precursor's adsorption energy on the full layer, in eV", "methods_and_checks": ["Plane-wave PAW DFT on slabs in the DFT code. Learned potentials proposed the structures, r²SCAN+rVV10 converged them, and any other method is a single point on those. Energies have no zero-point terms. Each member has the fastest of its searched reactions, by transition-state theory at 250 °C and 10 Pa, so the sort can change along the series. A product can fall back until its by-product leaves, or until a further step uses it up, which is assumed to take a second. An H atom that splits off an arriving molecule on a metal is assumed not to return. The layer is one packing in a small periodic cell, on an ideal slab, and a missing molecule repeats in every cell. A real layer has a range of gaps, and boundaries and dirt, and can spread aside to make room. A co-reactant can also change it, as by hydrolysing a silane's remaining ligands. So these numbers don't say whether a real film grows. No barrier in a layer has been checked against a measurement. Forty cases on layers were searched again, from another seed and with twice the effort. In r²SCAN+rVV10, 76 bound states moved by 0.06 eV on average (5% of the binding), and three were lower by 0.2 to 0.9 eV. 126 reactions' tops moved by 0.15 eV (13% of their mean distance from the gas's level): 12 were lower by 0.2 to 1.3 eV, and 14 higher by 0.2 to 1.0. So the fastest rate at 250 °C moved over a hundredfold on 17 of 75 faces. Both searches share their potentials and their rules for sites, and can miss the same path. These are calculated steps on ideal slabs, and no forecast of whether or where a film grows, even where the methods agree. A rule that we built on such steps called 22 of 50 published cases of selective deposition rightly (44%), where always saying “no selectivity” gets 25."], "members": [{"member": "Hf(NMe₂)₄ [tetrakis(dimethylamido)hafnium]", "r²SCAN+rVV10": -2.31, "rev-vdW-DF2": -1.92, "optB88-vdW": -2.49, "HSE06-D3(BJ)": -2.28}, {"member": "HfCl₄ [hafnium tetrachloride]", "r²SCAN+rVV10": -2.32, "rev-vdW-DF2": -1.97, "optB88-vdW": -2.31, "HSE06-D3(BJ)": -2.66}, {"member": "MoCl₅ [molybdenum pentachloride]", "r²SCAN+rVV10": -1.61, "rev-vdW-DF2": -1.17, "optB88-vdW": -1.55, "HSE06-D3(BJ)": -1.7}, {"member": "MoO₂Cl₂ [dichlorodioxomolybdenum]", "r²SCAN+rVV10": -1.46, "rev-vdW-DF2": -1.19, "optB88-vdW": -1.48, "HSE06-D3(BJ)": -1.57}, {"member": "Ru(EtCp)₂ [bis(ethylcyclopentadienyl)ruthenium]", "r²SCAN+rVV10": -1.1, "rev-vdW-DF2": -1.02, "optB88-vdW": -1.44, "HSE06-D3(BJ)": -1.23}, {"member": "Ru(tmm)(CO)₃ [tricarbonyl(trimethylenemethane)ruthenium]", "r²SCAN+rVV10": -0.92, "rev-vdW-DF2": -0.8, "optB88-vdW": -1.09, "HSE06-D3(BJ)": -0.97}, {"member": "Ti(NMe₂)₄ [tetrakis(dimethylamido)titanium]", "note": "It binds more strongly beyond a barrier to its entry.", "r²SCAN+rVV10": -1.13, "rev-vdW-DF2": -1.03, "optB88-vdW": -1.54, "HSE06-D3(BJ)": -1.31}, {"member": "TiCl₄ [titanium tetrachloride]", "r²SCAN+rVV10": -1.87, "rev-vdW-DF2": -1.57, "optB88-vdW": -1.92, "HSE06-D3(BJ)": -2.25}], "agreement": {"margin": 0.1, "all methods": {"on_each_member's_sign": {"agree": 8, "disagree": 0}, "on_each_pair's_order": {"agree": 21, "disagree": 1, "too_close_to_tell": 6}}, "rev-vdW-DF2 against r²SCAN+rVV10": {"on_each_member's_sign": {"agree": 8, "disagree": 0}, "on_each_pair's_order": {"agree": 25, "disagree": 0, "too_close_to_tell": 3}, "mean_difference": 0.256, "mean_absolute_difference_as_percent_of_the_mean_size": 16.1, "mean_absolute_difference_in_changes_between_members_as_percent_of_their_mean_size": 25.7}, "optB88-vdW against r²SCAN+rVV10": {"on_each_member's_sign": {"agree": 8, "disagree": 0}, "on_each_pair's_order": {"agree": 22, "disagree": 0, "too_close_to_tell": 6}, "mean_difference": -0.138, "mean_absolute_difference_as_percent_of_the_mean_size": 9.7, "mean_absolute_difference_in_changes_between_members_as_percent_of_their_mean_size": 31.0}, "HSE06-D3(BJ) against r²SCAN+rVV10": {"on_each_member's_sign": {"agree": 8, "disagree": 0}, "on_each_pair's_order": {"agree": 25, "disagree": 0, "too_close_to_tell": 3}, "mean_difference": -0.156, "mean_absolute_difference_as_percent_of_the_mean_size": 10.3, "mean_absolute_difference_in_changes_between_members_as_percent_of_their_mean_size": 25.3}}}, {"quantity": "the energy of the fastest reaction's top on the full layer, from the reactants, in eV"}, {"quantity": "the whole precursor's adsorption energy on the layer with one molecule missing, in eV", "methods_and_checks": ["Plane-wave PAW DFT on slabs in the DFT code. Learned potentials proposed the structures, r²SCAN+rVV10 converged them, and any other method is a single point on those. Energies have no zero-point terms. Each member has the fastest of its searched reactions, by transition-state theory at 250 °C and 10 Pa, so the sort can change along the series. A product can fall back until its by-product leaves, or until a further step uses it up, which is assumed to take a second. An H atom that splits off an arriving molecule on a metal is assumed not to return. The layer is one packing in a small periodic cell, on an ideal slab, and a missing molecule repeats in every cell. A real layer has a range of gaps, and boundaries and dirt, and can spread aside to make room. A co-reactant can also change it, as by hydrolysing a silane's remaining ligands. So these numbers don't say whether a real film grows. No barrier in a layer has been checked against a measurement. Forty cases on layers were searched again, from another seed and with twice the effort. In r²SCAN+rVV10, 76 bound states moved by 0.06 eV on average (5% of the binding), and three were lower by 0.2 to 0.9 eV. 126 reactions' tops moved by 0.15 eV (13% of their mean distance from the gas's level): 12 were lower by 0.2 to 1.3 eV, and 14 higher by 0.2 to 1.0. So the fastest rate at 250 °C moved over a hundredfold on 17 of 75 faces. Both searches share their potentials and their rules for sites, and can miss the same path. These are calculated steps on ideal slabs, and no forecast of whether or where a film grows, even where the methods agree. A rule that we built on such steps called 22 of 50 published cases of selective deposition rightly (44%), where always saying “no selectivity” gets 25."], "members": [{"member": "Hf(NMe₂)₄ [tetrakis(dimethylamido)hafnium]", "r²SCAN+rVV10": -2.28, "rev-vdW-DF2": -1.94, "optB88-vdW": -2.43, "HSE06-D3(BJ)": -2.29}, {"member": "HfCl₄ [hafnium tetrachloride]", "r²SCAN+rVV10": -2.39, "rev-vdW-DF2": -2.06, "optB88-vdW": -2.39, "HSE06-D3(BJ)": -2.74}, {"member": "MoCl₅ [molybdenum pentachloride]", "r²SCAN+rVV10": -1.81, "rev-vdW-DF2": -1.55, "optB88-vdW": -1.83, "HSE06-D3(BJ)": -2.02}, {"member": "MoO₂Cl₂ [dichlorodioxomolybdenum]", "r²SCAN+rVV10": -1.45, "rev-vdW-DF2": -1.2, "optB88-vdW": -1.45, "HSE06-D3(BJ)": -1.56}, {"member": "Ru(EtCp)₂ [bis(ethylcyclopentadienyl)ruthenium]", "r²SCAN+rVV10": -1.14, "rev-vdW-DF2": -1.01, "optB88-vdW": -1.4, "HSE06-D3(BJ)": -1.28}, {"member": "Ru(tmm)(CO)₃ [tricarbonyl(trimethylenemethane)ruthenium]", "r²SCAN+rVV10": -0.77, "rev-vdW-DF2": -0.64, "optB88-vdW": -0.91, "HSE06-D3(BJ)": -0.85}, {"member": "Ti(NMe₂)₄ [tetrakis(dimethylamido)titanium]", "r²SCAN+rVV10": -1.55, "rev-vdW-DF2": -1.23, "optB88-vdW": -1.72, "HSE06-D3(BJ)": -1.54}, {"member": "TiCl₄ [titanium tetrachloride]", "r²SCAN+rVV10": -1.94, "rev-vdW-DF2": -1.63, "optB88-vdW": -1.97, "HSE06-D3(BJ)": -2.31}], "agreement": {"margin": 0.1, "all methods": {"on_each_member's_sign": {"agree": 8, "disagree": 0}, "on_each_pair's_order": {"agree": 23, "disagree": 0, "too_close_to_tell": 5}}, "rev-vdW-DF2 against r²SCAN+rVV10": {"on_each_member's_sign": {"agree": 8, "disagree": 0}, "on_each_pair's_order": {"agree": 26, "disagree": 0, "too_close_to_tell": 2}, "mean_difference": 0.259, "mean_absolute_difference_as_percent_of_the_mean_size": 15.5, "mean_absolute_difference_in_changes_between_members_as_percent_of_their_mean_size": 14.5}, "optB88-vdW against r²SCAN+rVV10": {"on_each_member's_sign": {"agree": 8, "disagree": 0}, "on_each_pair's_order": {"agree": 25, "disagree": 0, "too_close_to_tell": 3}, "mean_difference": -0.0963, "mean_absolute_difference_as_percent_of_the_mean_size": 5.8, "mean_absolute_difference_in_changes_between_members_as_percent_of_their_mean_size": 16.9}, "HSE06-D3(BJ) against r²SCAN+rVV10": {"on_each_member's_sign": {"agree": 8, "disagree": 0}, "on_each_pair's_order": {"agree": 26, "disagree": 0, "too_close_to_tell": 2}, "mean_difference": -0.158, "mean_absolute_difference_as_percent_of_the_mean_size": 9.6, "mean_absolute_difference_in_changes_between_members_as_percent_of_their_mean_size": 25.5}}}, {"quantity": "the energy of the fastest reaction's top on the layer with one molecule missing, from the reactants, in eV"}]}